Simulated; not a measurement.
{"property": "nucleation of a metal on a surface: a small cluster, flat against heaped", "metal": "Cu", "atoms": 3, "substrate": "bare α-Al₂O₃(0001)", "series": ["Cu clusters on bare α-Al₂O₃(0001), by the number of atoms", "Clusters of 3 atoms on bare α-Al₂O₃(0001), by the metal", "Clusters of 3 Cu atoms, by the substrate"], "slab": "The slab was cut from the bulk crystal, with 4 Al–O₃–Al layers, of which the lowest is held. Its back is bare and relaxed. Its cell has 140 atoms.", "method": "Plane-wave PAW DFT, with a dipole correction, a 2×2 k-mesh and 0.03 eV of Gaussian smearing, from which the energies are extrapolated to none. r²SCAN+rVV10 (cutoff 570 eV) chose the structures. PBEsol (510 eV) and rev-vdW-DF2 (510 eV) relaxed those again wherever they give a value, with no wider search. All are on r²SCAN+rVV10's lattice. In the DFT code each final energy had a search for lower electronic states with collinear spins, which doesn't try every magnetic order. There is no spin–orbit, zero-point or thermal term, and no vibrations were calculated. The free atom is in each method's lowest state, which needn't be the real atom's.", "search": "The learned potentials PET-MAD-S v1.6.0 and PET-OMat-S v1.0.0 (with D3) and a third one relaxed 370 random, grown and altered starts, and any that split or came within 4.3 Å of its periodic image was dropped. r²SCAN+rVV10 at 450 eV on a 1×1 k-mesh shifted off Γ began to relax 17 of their low structures, and went on with 8, of which 3 had the full settings. A potential also chose some of the relaxations' steps, but every structure here ends on DFT's own forces (at most 0.06 eV/Å, or 0.08 in the other relaxed methods).", "definitions": "A cluster is heaped if an atom sits on top of others, or stands over 1.2 Å above one and clearly further from the slab, so an upright one counts. Any other is called flat, and can be tilted, puckered or even three-dimensional. Either may be a saddle. One under which a bond of the slab has parted counts apart, as reacted. Reactions, alloying and defects weren't searched for. But for their difference, the energies are of the lower of flat and heaped, and a positive binding is a gain.", "known_errors": "This method missed our own marks against measurements. In r²SCAN+rVV10, dimers' binding on metals had a median error of 47% (0.09 eV; always guessing the measured median gives 34%), too strong in 6 of 14, with the right sign in 10 of 11 changes over 0.1 eV. Lone atoms' binding, nearly all on metals, had a median error of 26% (0.53 eV; always guessing the measured median gives 15%), too strong in 21 of 26, with the right sign in 48 of 62 changes over 0.1 eV. Whether the flat cluster of six is the lower gave the observed wetting in 50 of 59 pairs, and wrongly said 'wets' in 9 and 'does not wet' in 0, while guessing that metals alone are wetted gets 50. No nitride, silica or passivated face was among these. A search of twice the effort from another seed, on 25 random pairs of this sort, ended over 0.1 eV lower for 8 of 129 structures and as much higher for 1 (by at most 1.2 eV, or 11% of that one's binding against free atoms). It found 6 forms that the first hadn't, and missed 3. With a denser mesh (and a metal one layer thicker) or a wider sheet, the binding per atom of 12 clusters of four against free atoms moved by at most 0.09 eV (2%). Heaped less flat moved by at most 0.11 eV (10% of its mean size), but for one case whose new search missed the lowest heap, by 2.0 eV.", "note": "Its flat form's atoms differ in height by 1.5 Å, so that form isn't a level layer.", "energies_eV": {"heaped less flat, for the whole cluster (positive if flat is lower)": {"r²SCAN+rVV10": 0.29, "PBEsol": 0.3, "rev-vdW-DF2": 0.24}, "binding per atom, against lone adatoms": {"r²SCAN+rVV10": 1.03, "PBEsol": 1.18, "rev-vdW-DF2": 1.08}, "binding of the last atom, against a lone adatom": {"r²SCAN+rVV10": 1.18, "PBEsol": 1.28, "rev-vdW-DF2": 1.13}, "energy per atom over the bulk metal": {"r²SCAN+rVV10": 1.7, "PBEsol": 1.69, "rev-vdW-DF2": 1.45}, "binding per atom, against free atoms": {"r²SCAN+rVV10": 2.44, "PBEsol": 2.38, "rev-vdW-DF2": 2.14}}, "agreement_on_the_sign": {"heaped less flat, for the whole cluster (positive if flat is lower)": "all 3 methods agree", "binding per atom, against lone adatoms": "all 3 methods agree"}, "structures_in_r²SCAN+rVV10": {"surface_cell_ang": [[12.58, 0.0], [-6.29, 10.89]], "flat": {"shape": "planar", "raised_atoms": 0, "distances_between_neighbours_ang": [2.28, 2.3, 2.51], "each_atom's_nearest_in_the_slab_ang": ["O 2.02, O 2.04, O 2.20", "Al 2.55", "Al 2.56"], "heights_over_the_clean_slab's_highest_atom_but_H_ang": [1.27, 2.72, 2.65], "largest_move_of_a_slab_atom_but_H_ang": 0.56, "bader_charge_e": -0.02, "atoms'_Hirshfeld_moments_muB": [0.2, 0.2, 0.2], "moment_of_the_cell_muB": 1.0, "highest_filled_and_lowest_empty_level_on_the_mesh_from_the_vacuum_eV": [-4.68, -3.8], "binding_within_the_cluster_lifted_off_and_frozen_eV": 3.95, "binding_of_that_frozen_cluster_to_the_slab_eV": 3.38, "distance_to_its_periodic_image_ang": 10.1, "atoms_from_its_middle_ang": ["Cu -0.65 0.57 -0.94", "Cu 1.14 0.68 0.50", "Cu -0.48 -1.24 0.44"], "nearest_slab_atoms_ang": ["O -1.71 -0.36 -2.40", "O -0.81 2.03 -2.35", "O 0.85 0.09 -2.48", "Al 2.11 1.10 -1.82", "Al -1.43 -2.00 -1.81", "Al -0.53 0.57 -3.67", "O 0.08 -2.56 -2.41", "Al -2.37 2.71 -2.77"]}, "heaped": {"shape": "planar", "raised_atoms": 1, "distances_between_neighbours_ang": [2.26, 2.31, 2.37], "each_atom's_nearest_in_the_slab_ang": ["O 2.06, O 2.12, O 2.21", "O 3.87", "Al 2.46"], "heights_over_the_clean_slab's_highest_atom_but_H_ang": [1.36, 3.58, 2.78], "largest_move_of_a_slab_atom_but_H_ang": 0.46, "bader_charge_e": 0.0, "atoms'_Hirshfeld_moments_muB": [0.2, 0.2, 0.3], "moment_of_the_cell_muB": 1.0, "highest_filled_and_lowest_empty_level_on_the_mesh_from_the_vacuum_eV": [-4.27, -3.3], "binding_within_the_cluster_lifted_off_and_frozen_eV": 3.97, "binding_of_that_frozen_cluster_to_the_slab_eV": 3.07, "distance_to_its_periodic_image_ang": 10.5, "atoms_from_its_middle_ang": ["Cu -0.45 -0.15 -1.21", "Cu -0.86 -0.20 1.01", "Cu 1.31 0.34 0.21"], "nearest_slab_atoms_ang": ["O 0.81 -0.53 -2.79", "O -1.74 -0.96 -2.68", "O -0.83 1.42 -2.72", "Al 2.11 0.50 -2.12", "Al -0.57 -0.02 -4.01", "Al -1.50 -2.65 -2.57", "Al -2.41 2.06 -2.60"]}}, "lone_adatom": {"binding_against_the_free_atom_eV": {"r²SCAN+rVV10": 1.41, "PBEsol": 1.2, "rev-vdW-DF2": 1.07}, "in_r²SCAN+rVV10": {"each_atom's_nearest_in_the_slab_ang": ["O 2.03, O 2.24"], "heights_over_the_clean_slab's_highest_atom_but_H_ang": [1.51], "largest_move_of_a_slab_atom_but_H_ang": 0.37, "bader_charge_e": 0.06, "atoms'_Hirshfeld_moments_muB": [0.6], "moment_of_the_cell_muB": 1.0, "highest_filled_and_lowest_empty_level_on_the_mesh_from_the_vacuum_eV": [-4.39, -2.95]}}, "free_atom's_unpaired_electrons": {"r²SCAN+rVV10": 1.0, "PBEsol": 1.0, "rev-vdW-DF2": 1.0, "HSE06+D3(BJ)": 1.0}, "bulk_metal_cohesive_energy_eV": {"r²SCAN+rVV10": 4.14, "PBEsol": 4.08, "rev-vdW-DF2": 3.6}, "clean_slab_in_r²SCAN+rVV10": {"band_edges_from_the_vacuum_on_a_3x3_mesh_through_Gamma_eV": [-6.64, -1.28]}, "other_runs": "Those of the lone adatom, the clean slab and the other references are in this pair's record of two atoms, and each smaller cluster's in its own.", "run_times": ["relaxations with a learned potential, and not DFT, 4 runs (143 atoms): 1 to 18 s each on one shared H100.", "search for a cluster's structures on the learned potential PET-MAD-S v1.6.0 (143 atoms): 1,028 s on 8 vCPUs (AMD EPYC).", "search for a cluster's structures on the learned potential PET-OMat-S v1.0.0 (143 atoms): 544 s on 8 vCPUs (AMD EPYC).", "r²SCAN+rVV10 points of a first look at a cluster, in the DFT code, 7 runs (143 atoms): 78 to 146 s each on 8 vCPUs (AMD EPYC).", "r²SCAN+rVV10 points of a first look at a cluster (first steps chosen on PET-OMat-S v1.0.0, corrected to them), in the DFT code, 7 runs (143 atoms): 94 to 172 s each on 8 vCPUs (AMD EPYC, Intel Xeon).", "r²SCAN+rVV10 points of a first look at a cluster (first steps chosen on PET-MAD-S v1.6.0, corrected to them), in the DFT code, 3 runs (143 atoms): 111 to 159 s each on 8 vCPUs (AMD EPYC).", "r²SCAN+rVV10 points that relax a cluster, in the DFT code, 3 runs (143 atoms): 110 to 154 s each on 8 vCPUs (AMD EPYC).", "r²SCAN+rVV10 points that relax a cluster (first steps chosen on PET-OMat-S v1.0.0, corrected to them), in the DFT code, 5 runs (143 atoms): 149 to 432 s each on 8 vCPUs (AMD EPYC).", "r²SCAN+rVV10 points that relax a cluster, with the search for lower states (first steps chosen on PET-OMat-S v1.0.0, corrected to them), in the DFT code, 2 runs (143 atoms): 434 to 437 s each on 16 vCPUs (AMD EPYC).", "r²SCAN+rVV10 points that relax a cluster, with the search for lower states, in the DFT code (143 atoms): 1,318 s on 16 vCPUs (AMD EPYC).", "PBEsol points that relax a cluster, with the search for lower states (first steps chosen on PET-OMat-S v1.0.0, corrected to them), in the DFT code, 2 runs (143 atoms): 231 to 241 s each on 16 vCPUs (AMD EPYC).", "rev-vdW-DF2 points that relax a cluster, with the search for lower states (first steps chosen on PET-OMat-S v1.0.0, corrected to them), in the DFT code, 2 runs (143 atoms): 246 to 252 s each on 16 vCPUs (AMD EPYC).", "r²SCAN+rVV10 single points of a cluster lifted off its slab, with the search for lower states, in the DFT code, 2 runs (3 atoms): 48 to 79 s each on 8 vCPUs (AMD EPYC)."]}